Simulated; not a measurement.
{"series": "Interstitials at the 1/2⟨110⟩ 60° dislocation in Cu", "what_changes": "the defect", "about": "These values are gathered from the members' own records, and the series may have further members that aren't given here. A pair of members is compared in the methods that have both. The methods disagree on it if two put it in opposite orders, each by more than any stated margin, and it's otherwise too close to tell if one is within that margin. Signs are counted likewise. A percentage is null where the mean size is within the margin. Agreement between methods doesn't show that they're right.", "quantities": [{"quantity": "the binding energy at the best place found, in eV (positive for attraction)", "methods_and_checks": ["Plane-wave PAW DFT, on periodic arrays of dislocations 1 to 4 nm apart. PBEsol relaxed the structures, or RPBE those of Fe, Co and Ni, and the other methods are single points. This kind of calculation narrowly missed its check against measurements. r²SCAN gave 9 of 13 bindings within a factor of 1.5 (median error 18%), while H in Al, N in Fe, O in Ta and Ag in Al were 36 to 70% too weak. Differences between like cases had 13 of 16 signs right, but a median error of 53%, where 50% was allowed. That covers only the hosts Al, Fe, Ni, Cu, Ag, Ta and W."], "members": [{"member": "H", "PBEsol": 0.13, "r²SCAN": 0.13, "RPBE": 0.09}, {"member": "He", "PBEsol": 0.9}, {"member": "B", "PBEsol": 0.8}, {"member": "C"}, {"member": "N"}, {"member": "O"}, {"member": "F", "RPBE": 1.0}, {"member": "S"}, {"member": "Cl"}, {"member": "Cu", "note": "Its record lists doubts."}]}]}